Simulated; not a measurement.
{"material": "Fd-3m Y₂Ti₂O₇(110) on P4mm BaTiO₃(110)", "family": "junctions of semiconductors and insulators", "design": {"substrate": "BaTiO3", "film": "Y2Ti2O7", "fit": 1}, "method": "One abrupt interface between two stoichiometric slabs in vacuum, at 0 K, with the film strained to the substrate. Indices are on the axes of each space group's standard setting. Each crystal was relaxed beforehand in r²SCAN+rVV10 in VASP. The learned potential PET-MAD ranked its faces and endings, and with D3 chose the arrangement, and but for magnetic metals and some other magnets set the film's thinning and inner displacements and each slab's far face, which DFT holds as they are. r²SCAN+rVV10 in our DFT code (PAW, 480 eV, dipole correction) relaxed up to 6 Å on each side of the interface, and the same atoms of each slab alone, for up to three pairs of endings. The values are those of the pair with the highest work of separation less the cost of its two cuts, which is the potential's less what the bare slabs gain in DFT. Band edges are those of the unstrained bulk crystals in HSE06, plus any spin–orbit shift from r²SCAN in VASP, lined up by the atoms' potentials in each slab's middle, and followed to the interface along any field there.", "check_against_measurements": {"summary": "The valence offsets were compared with published measurements on 103 pairs, whatever face was measured, and the conduction offsets on 40, many of them derived from measured gaps. They were 0.91 and 0.93 eV off (root mean square). Half of the valence offsets were within 0.38 eV, but 19 missed by over 1 eV, and the worst by 3.9 eV. Sorted afterwards, those with a face that is said to be made neutral by a partly filled plane, or with a warning of a field, did no better than predicting no change, and those with a gap of over 6 eV were about 1.2 eV off. The work and the dipole are unchecked. About a fifth of the library was added after this comparison: most of its magnets, ordered alloys and semimetals, every crystal of over 24 atoms, and those with Pr, Nd or a noble gas.", "properties": {"valence offset": {"bar": "missed, with a mean error in a change of 0.92 eV, against a bar of 0.35 and 1.76 for predicting no change", "least_change_taken_as_resolved": "0.95 eV"}, "conduction offset": {"bar": "missed, with a mean error in a change of 0.70 eV, against a bar of 0.35 and 1.42 for predicting no change", "least_change_taken_as_resolved": "0.95 eV"}}}, "known_limit": "Our DFT code often warns that a k-mesh, which is shifted off Γ, lacks the crystal's symmetry. For 107 bulk crystals with that warning, the HSE06 gaps were within 0.1 eV of VASP's. Its effect on the slabs is untested.", "warnings": ["Nothing tests how far the two crystals would react in time, or whether this interface could be grown. Other faces, endings or oxygen contents can give very different values."], "caution": "Some of these results are doubtful; see the notes after them.", "substrate": {"formula": "BaTiO3", "space_group": "P4mm", "lattice_lengths_A": [3.976, 3.976, 4.038], "face": "(110)", "cells_in_the_ending": 1, "outer_planes_before_relaxing": "O, BaTiO at 1.4 Å, O₂ at 2.8 Å (the cut goes through a plane of O₂, and leaves it partly filled, with O)", "on_the_relaxed_bare_face": "each element's outermost atom lies at a depth of 0.0 Å for O, 1.0 Å for Ba and 1.2 Å for Ti", "hse06_gap_eV": 3.28, "r2scan_rvv10_gap_without_spin_orbit_coupling_eV": 2.21, "spin_orbit_coupling_included": true, "bare_ionisation_energy_eV": 6.91, "bare_electron_affinity_eV": 3.62}, "film": {"formula": "Y2Ti2O7", "space_group": "Fd-3m", "lattice_lengths_A": [10.079, 10.079, 10.079], "face": "(110)", "cells_in_the_ending": 1, "outer_planes_before_relaxing": "O₂, YTi at 0.3 Å, O₂ at 0.6 Å, Y₂Ti₂O₆ at 2.1 Å (the cut goes through a plane of O₄, and leaves it partly filled, with O₂)", "on_the_relaxed_bare_face": "each element's outermost atom lies at a depth of 0.0 Å for O, 0.3 Å for Y and 0.4 Å for Ti", "note": "The lattice lengths are the unstrained crystal's, and the bare levels the strained film's.", "hse06_gap_eV": 4.5, "r2scan_rvv10_gap_without_spin_orbit_coupling_eV": 3.29, "spin_orbit_coupling_included": true, "bare_ionisation_energy_eV": 6.96, "bare_electron_affinity_eV": 2.46}, "fit": "1 cell of Y₂Ti₂O₇(110) on 3 of BaTiO₃(110), with [1-10] along [1-11], in 68.1 Å² and 237 atoms; the film is strained by −1.9% and −3.4% in the plane and +2.2% along its normal", "values": {"valence_offset_eV": -0.12, "conduction_offset_eV": 1.1, "work_of_separation_J_per_m2": 1.3, "shortest_distance_across_A": 1.77, "interface_dipole_eV": -0.06, "alignment": "between types I and II, as the two valence edges are nearly level"}, "standard_errors": {}, "definitions": {"valence_offset_eV": "The film's valence edge less the substrate's.", "conduction_offset_eV": "The film's conduction edge less the substrate's.", "work_of_separation_J_per_m2": "The energy to part the interface into two relaxed slabs, with the film still strained.", "shortest_distance_across_A": "The shortest distance between an atom of the substrate and one of the film.", "interface_dipole_eV": "How far joining raises the film's levels against the substrate's, from where a common vacuum level puts them."}, "search": ["the learned potential PET-MAD, with D3's dispersion, relaxed 32 placings, and has a work of separation of 1.39 J/m² for this one", "BaTiO₃ ends, before relaxing and in one cell of its face, in O, BaTiO at 1.4 Å, O₂ at 2.8 Å (the cut goes through a plane of O₂, and leaves it partly filled, with O)", "Y₂Ti₂O₇ ends, before relaxing and in one cell of its face, in O₂, YTi at 0.3 Å, O₂ at 0.6 Å, Y₂Ti₂O₆ at 2.1 Å (the cut goes through a plane of O₄, and leaves it partly filled, with O₂)"], "other_endings": [], "bonding": "shortest distance across 1.77 Å (O–Ti, the film's atom first); contacts within 1.17 times their covalent radii and 0.7 Å of both atoms' shortest: O–Ti 1.5 per nm² at 1.77 Å, Ti–O 1.5 per nm² at 1.86 Å, Y–O 4.4 per nm² at 2.29–2.42 Å, O–Ba 2.9 per nm² at 2.49–2.97 Å", "structure": {"cell_A": [[4.038, 5.623, 0.0], [-8.076, 5.623, 0.0], [0.0, 0.0, 56.0]], "symbols": "O Ba Ti O O O Ba Ti O O O Ba Ti O O O Ba Ti O O O Ba Ti O O O Ba Ti O O O Ba Ti O O O Ba Ti O O O Ba Ti O O O Ba Ti O O O Ba Ti O O O Ba Ti O O O Ba Ti O O O Ba Ti O O O Ba Ti O O O Ba Ti O O O Ba Ti O O O Ba Ti O O O Ba Ti O O O Ba Ti O O O Ba Ti O O O O Y Ti O O Y Y Ti Ti O O O O O O O O O O Y Y Ti Ti O O O O Y Y Ti Ti O O O O O O O O O O Y Y Ti Ti O O O O Y Y Ti Ti O O O O O O O O O O Y Y Ti Ti O O O O Y Y Ti Ti O O O O O O O O O O Y Y Ti Ti O O O O Y Y Ti Ti O O O O O O O O O O Y Y Ti Ti O O O O Y Y Ti Ti O O O O O O O O Y Ti O O", "substrate_atoms": 105, "positions_from_the_learned_potential_A": [[-2.06, 7.02, 6.71], [-4.04, 5.62, 7.73], [-1.98, 8.22, 7.97], [-4.11, 2.93, 7.89], [-6.12, 4.35, 9.22], [-2.05, 7.08, 9.38], [-4.02, 8.41, 10.73], [-1.93, 5.54, 10.69], [-0.09, 5.61, 10.68], [-2.06, 7.03, 12.11], [-2.06, 9.84, 12.11], [-4.03, 5.62, 13.52], [-1.95, 8.43, 13.52], [-0.08, 8.43, 13.52], [-2.06, 9.84, 14.92], [-2.06, 7.03, 14.92], [-4.03, 8.43, 16.33], [-1.95, 5.62, 16.33], [-0.08, 5.62, 16.33], [-2.06, 7.03, 17.73], [-2.06, 9.84, 17.73], [-4.03, 5.62, 19.14], [-1.95, 8.43, 19.14], [-0.08, 8.43, 19.14], [-2.05, 9.85, 20.59], [-2.09, 7.06, 20.53], [-4.03, 8.47, 21.89], [-1.99, 5.57, 21.92], [-0.14, 5.65, 21.91], [-2.1, 7.08, 23.33], [-6.1, 4.38, 23.48], [-4.07, 5.68, 25.18], [-2.01, 8.28, 24.67], [-4.18, 2.95, 24.72], [-2.08, 7.17, 26.12], [-6.1, 7.02, 6.71], [-4.04, 11.24, 7.73], [-6.02, 8.22, 7.97], [-4.11, 8.55, 7.89], [1.96, 4.35, 9.22], [-6.09, 7.08, 9.38], [0.02, 2.79, 10.73], [-5.97, 5.54, 10.69], [-4.13, 5.61, 10.68], [-6.1, 7.03, 12.11], [1.97, 4.22, 12.11], [-8.06, 5.62, 13.52], [-5.99, 8.43, 13.52], [-4.12, 8.43, 13.52], [1.97, 4.22, 14.92], [-6.1, 7.03, 14.92], [0.01, 2.81, 16.33], [-5.99, 5.62, 16.33], [-4.12, 5.62, 16.33], [-6.1, 7.03, 17.73], [1.97, 4.22, 17.73], [-8.06, 5.62, 19.14], [-5.99, 8.43, 19.14], [-4.12, 8.43, 19.14], [1.98, 4.21, 20.55], [-6.1, 7.03, 20.53], [0.01, 2.85, 21.96], [-5.96, 5.58, 21.97], [-4.12, 5.65, 21.95], [-6.07, 7.12, 23.29], [1.96, 4.34, 23.44], [0.03, 0.09, 24.89], [-5.89, 8.36, 24.59], [-4.04, 8.58, 24.71], [-6.16, 7.28, 25.98], [1.97, 7.02, 6.71], [-0.0, 5.62, 7.73], [-1.98, 2.59, 7.97], [-0.07, 2.93, 7.89], [-2.08, 4.35, 9.22], [-2.05, 1.46, 9.38], [0.02, 8.41, 10.73], [2.1, 5.54, 10.69], [3.95, 5.61, 10.68], [1.97, 7.03, 12.11], [-2.06, 4.22, 12.11], [0.01, 5.62, 13.52], [-1.95, 2.81, 13.52], [-0.08, 2.81, 13.52], [-2.06, 4.22, 14.92], [1.97, 7.03, 14.92], [-4.03, 2.81, 16.33], [2.09, 5.62, 16.33], [3.95, 5.62, 16.33], [1.97, 7.03, 17.73], [-2.06, 4.22, 17.73], [0.01, 5.62, 19.14], [-1.95, 2.81, 19.14], [-0.08, 2.81, 19.14], [-2.09, 4.23, 20.56], [-2.06, 1.44, 20.51], [-4.01, 2.82, 21.96], [2.14, 5.7, 22.01], [3.97, 5.65, 21.97], [-2.04, 1.45, 23.25], [-2.1, 4.32, 23.39], [-0.04, 5.74, 24.63], [-2.08, 3.0, 24.95], [-0.08, 3.01, 24.93], [1.93, 7.01, 25.96], [-6.0, 5.58, 49.28], [-4.2, 8.11, 49.29], [-1.87, 8.82, 48.98], [-4.29, 6.28, 48.91], [-2.28, 6.53, 48.71], [-3.85, 4.31, 48.73], [-5.05, 8.92, 47.29], [-7.07, 6.11, 47.3], [-1.21, 6.12, 47.23], [-3.12, 3.45, 47.24], [-2.84, 9.48, 47.23], [1.03, 2.59, 47.31], [-1.43, 4.26, 47.37], [-0.18, 7.62, 47.75], [-4.73, 6.58, 47.18], [2.8, 5.58, 47.34], [-2.2, 6.68, 45.8], [0.16, 5.65, 45.83], [-2.21, 2.37, 45.82], [-4.01, 4.19, 45.82], [-0.07, 3.33, 45.64], [-2.21, 9.03, 45.23], [-4.12, 6.14, 45.3], [2.04, 6.09, 45.73], [-5.91, 5.7, 45.05], [-0.22, 0.93, 45.11], [2.19, 4.28, 45.11], [-4.27, 7.98, 45.06], [-3.01, 3.22, 43.64], [-0.92, 6.11, 43.65], [-7.2, 6.19, 43.6], [-5.18, 9.0, 43.6], [-0.99, 3.96, 43.67], [-1.06, 8.26, 43.58], [-3.45, 9.9, 43.58], [1.32, 2.38, 43.6], [1.33, 6.57, 43.61], [-3.4, 5.64, 43.65], [-0.24, 0.97, 42.12], [-5.95, 5.7, 42.12], [-4.29, 8.02, 42.12], [2.13, 4.27, 42.12], [-2.09, 8.95, 41.79], [-0.07, 3.33, 41.79], [1.95, 6.14, 41.79], [-4.1, 6.14, 41.79], [0.1, 5.7, 41.47], [-2.25, 6.59, 41.47], [-3.93, 4.27, 41.47], [-2.27, 2.4, 41.47], [-5.12, 8.95, 39.97], [-7.13, 6.14, 39.97], [-1.08, 6.14, 39.97], [-3.1, 3.33, 39.97], [-3.07, 9.62, 39.97], [0.91, 2.66, 39.97], [-1.44, 4.28, 39.97], [-0.72, 8.01, 39.97], [-4.75, 6.58, 39.97], [2.6, 5.7, 39.97], [-2.26, 6.59, 38.47], [0.1, 5.7, 38.48], [-2.27, 2.39, 38.48], [-3.92, 4.27, 38.47], [-0.07, 3.33, 38.15], [-2.09, 8.96, 38.15], [-4.11, 6.14, 38.15], [1.95, 6.14, 38.15], [-5.95, 5.7, 37.82], [-0.24, 0.96, 37.83], [2.13, 4.27, 37.82], [-4.29, 8.02, 37.83], [-3.1, 3.33, 36.33], [-1.08, 6.14, 36.33], [-7.13, 6.14, 36.33], [-5.12, 8.96, 36.33], [-1.05, 4.0, 36.33], [-1.1, 8.29, 36.33], [-3.46, 9.9, 36.33], [1.3, 2.39, 36.33], [1.31, 6.58, 36.33], [-3.46, 5.7, 36.33], [-0.24, 0.97, 34.83], [-5.95, 5.7, 34.83], [-4.29, 8.02, 34.83], [2.13, 4.27, 34.83], [-2.09, 8.95, 34.51], [-0.07, 3.33, 34.5], [1.95, 6.14, 34.5], [-4.1, 6.14, 34.51], [0.1, 5.7, 34.18], [-2.25, 6.59, 34.18], [-3.93, 4.27, 34.18], [-2.27, 2.4, 34.18], [-5.06, 8.87, 32.78], [-7.04, 6.13, 32.64], [-1.13, 6.18, 32.7], [-3.13, 3.36, 32.73], [-3.03, 9.59, 32.65], [0.93, 2.69, 32.65], [-1.45, 4.29, 32.7], [-0.72, 8.02, 32.67], [-4.74, 6.58, 32.7], [2.66, 5.64, 32.62], [-2.33, 6.5, 31.27], [0.22, 5.74, 31.36], [-2.24, 2.39, 31.23], [-3.89, 4.25, 31.16], [-0.19, 3.54, 30.94], [-2.07, 8.83, 30.73], [-4.06, 6.09, 30.66], [1.92, 6.19, 30.95], [-5.94, 5.59, 30.59], [-0.16, 1.1, 30.53], [2.03, 4.3, 30.27], [-4.25, 8.03, 30.54], [-3.12, 3.32, 29.23], [-1.49, 6.16, 28.1], [-7.19, 6.1, 29.19], [-5.03, 9.01, 29.11], [-0.99, 3.89, 28.95], [-1.03, 8.06, 28.99], [-3.37, 9.86, 28.92], [-6.19, 7.6, 28.7], [1.43, 6.73, 29.04], [-3.52, 5.61, 28.93], [-0.23, 0.87, 27.69], [2.44, 4.15, 27.39], [0.36, 3.04, 27.24], [1.93, 5.96, 27.49], [0.22, 5.32, 27.05], [-2.21, 4.13, 26.3]], "relaxed_positions_A": [[-2.06, 7.02, 6.71], [-4.04, 5.62, 7.73], [-1.98, 8.22, 7.97], [-4.11, 2.93, 7.89], [-6.12, 4.35, 9.22], [-2.05, 7.08, 9.38], [-4.02, 8.41, 10.73], [-1.93, 5.54, 10.69], [-0.09, 5.61, 10.68], [-2.06, 7.03, 12.11], [-2.06, 9.84, 12.11], [-4.03, 5.62, 13.52], [-1.95, 8.43, 13.52], [-0.08, 8.43, 13.52], [-2.06, 9.84, 14.92], [-2.06, 7.03, 14.92], [-4.03, 8.43, 16.33], [-1.95, 5.62, 16.33], [-0.08, 5.62, 16.33], [-2.06, 7.03, 17.73], [-2.06, 9.84, 17.73], [-4.03, 5.62, 19.14], [-1.95, 8.43, 19.14], [-0.08, 8.43, 19.14], [-2.04, 9.85, 20.59], [-2.09, 7.06, 20.54], [-4.03, 8.47, 21.89], [-1.99, 5.58, 21.91], [-0.14, 5.65, 21.91], [-2.09, 7.09, 23.34], [-6.1, 4.38, 23.48], [-4.06, 5.68, 25.09], [-2.01, 8.3, 24.67], [-4.17, 2.95, 24.72], [-2.08, 7.19, 26.12], [-6.1, 7.02, 6.71], [-4.04, 11.24, 7.73], [-6.02, 8.22, 7.97], [-4.11, 8.55, 7.89], [1.96, 4.35, 9.22], [-6.09, 7.08, 9.38], [0.02, 2.79, 10.73], [-5.97, 5.54, 10.69], [-4.13, 5.61, 10.68], [-6.1, 7.03, 12.11], [1.97, 4.22, 12.11], [-8.06, 5.62, 13.52], [-5.99, 8.43, 13.52], [-4.12, 8.43, 13.52], [1.97, 4.22, 14.92], [-6.1, 7.03, 14.92], [0.01, 2.81, 16.33], [-5.99, 5.62, 16.33], [-4.12, 5.62, 16.33], [-6.1, 7.03, 17.73], [1.97, 4.22, 17.73], [-8.06, 5.62, 19.14], [-5.99, 8.43, 19.14], [-4.12, 8.43, 19.14], [1.98, 4.21, 20.55], [-6.1, 7.03, 20.54], [0.01, 2.86, 21.97], [-5.96, 5.59, 21.95], [-4.12, 5.65, 21.96], [-6.07, 7.12, 23.3], [1.96, 4.35, 23.44], [0.02, 0.12, 24.84], [-5.9, 8.37, 24.6], [-4.04, 8.58, 24.7], [-6.16, 7.29, 25.99], [1.97, 7.02, 6.71], [-0.0, 5.62, 7.73], [-1.98, 2.59, 7.97], [-0.07, 2.93, 7.89], [-2.08, 4.35, 9.22], [-2.05, 1.46, 9.38], [0.02, 8.41, 10.73], [2.1, 5.54, 10.69], [3.95, 5.61, 10.68], [1.97, 7.03, 12.11], [-2.06, 4.22, 12.11], [0.01, 5.62, 13.52], [-1.95, 2.81, 13.52], [-0.08, 2.81, 13.52], [-2.06, 4.22, 14.92], [1.97, 7.03, 14.92], [-4.03, 2.81, 16.33], [2.09, 5.62, 16.33], [3.95, 5.62, 16.33], [1.97, 7.03, 17.73], [-2.06, 4.22, 17.73], [0.01, 5.62, 19.14], [-1.95, 2.81, 19.14], [-0.08, 2.81, 19.14], [-2.09, 4.24, 20.56], [-2.06, 1.44, 20.51], [-4.01, 2.82, 21.96], [2.13, 5.7, 22.0], [3.98, 5.65, 21.97], [-2.03, 1.45, 23.26], [-2.09, 4.32, 23.4], [-0.04, 5.75, 24.63], [-2.08, 3.02, 24.95], [-0.07, 3.02, 24.95], [1.94, 7.01, 25.97], [-6.0, 5.57, 49.3], [-4.2, 8.1, 49.31], [-1.88, 8.81, 49.0], [-4.29, 6.27, 48.93], [-2.28, 6.52, 48.73], [-3.85, 4.3, 48.75], [-5.05, 8.91, 47.3], [-7.07, 6.1, 47.32], [-1.21, 6.11, 47.25], [-3.13, 3.43, 47.26], [-2.84, 9.46, 47.25], [1.03, 2.58, 47.32], [-1.43, 4.25, 47.39], [-0.18, 7.61, 47.77], [-4.73, 6.57, 47.2], [2.8, 5.57, 47.36], [-2.2, 6.67, 45.82], [0.15, 5.64, 45.85], [-2.21, 2.36, 45.84], [-4.01, 4.17, 45.84], [-0.07, 3.31, 45.65], [-2.21, 9.02, 45.25], [-4.12, 6.13, 45.32], [2.04, 6.08, 45.75], [-5.91, 5.69, 45.07], [-0.22, 0.92, 45.13], [2.19, 4.26, 45.13], [-4.28, 7.97, 45.08], [-3.02, 3.21, 43.65], [-0.92, 6.09, 43.66], [-7.2, 6.17, 43.61], [-5.18, 8.99, 43.62], [-0.99, 3.95, 43.69], [-1.06, 8.25, 43.6], [-3.45, 9.89, 43.6], [1.32, 2.36, 43.62], [1.33, 6.56, 43.62], [-3.4, 5.63, 43.67], [-0.24, 0.96, 42.13], [-5.96, 5.69, 42.14], [-4.29, 8.0, 42.14], [2.13, 4.26, 42.13], [-2.09, 8.94, 41.81], [-0.07, 3.32, 41.81], [1.95, 6.13, 41.81], [-4.11, 6.13, 41.81], [0.1, 5.69, 41.48], [-2.26, 6.58, 41.49], [-3.93, 4.26, 41.48], [-2.27, 2.38, 41.49], [-5.12, 8.94, 39.99], [-7.14, 6.13, 39.99], [-1.08, 6.13, 39.99], [-3.1, 3.32, 39.99], [-3.07, 9.61, 39.99], [0.91, 2.65, 39.99], [-1.44, 4.27, 39.99], [-0.72, 8.0, 39.99], [-4.75, 6.57, 39.99], [2.59, 5.69, 39.99], [-2.26, 6.58, 38.49], [0.1, 5.69, 38.49], [-2.27, 2.38, 38.49], [-3.93, 4.26, 38.49], [-0.07, 3.32, 38.17], [-2.09, 8.94, 38.16], [-4.11, 6.13, 38.16], [1.95, 6.13, 38.17], [-5.96, 5.69, 37.84], [-0.24, 0.95, 37.84], [2.13, 4.26, 37.84], [-4.29, 8.01, 37.84], [-3.1, 3.32, 36.34], [-1.08, 6.13, 36.34], [-7.14, 6.13, 36.34], [-5.12, 8.94, 36.34], [-1.05, 3.99, 36.34], [-1.11, 8.27, 36.34], [-3.46, 9.89, 36.34], [1.3, 2.37, 36.35], [1.31, 6.57, 36.34], [-3.46, 5.69, 36.34], [-0.24, 0.96, 34.85], [-5.96, 5.69, 34.85], [-4.29, 8.0, 34.85], [2.13, 4.26, 34.85], [-2.09, 8.94, 34.52], [-0.07, 3.32, 34.52], [1.95, 6.13, 34.52], [-4.11, 6.13, 34.52], [0.1, 5.69, 34.2], [-2.26, 6.58, 34.2], [-3.93, 4.26, 34.2], [-2.27, 2.38, 34.2], [-5.06, 8.86, 32.78], [-7.04, 6.11, 32.65], [-1.13, 6.16, 32.71], [-3.13, 3.35, 32.74], [-3.03, 9.57, 32.67], [0.92, 2.68, 32.67], [-1.45, 4.27, 32.71], [-0.72, 8.01, 32.7], [-4.75, 6.56, 32.73], [2.66, 5.63, 32.65], [-2.34, 6.5, 31.31], [0.21, 5.73, 31.38], [-2.25, 2.38, 31.25], [-3.9, 4.22, 31.18], [-0.19, 3.52, 30.95], [-2.07, 8.8, 30.76], [-4.07, 6.07, 30.68], [1.92, 6.17, 30.97], [-5.95, 5.58, 30.61], [-0.17, 1.08, 30.56], [2.03, 4.28, 30.32], [-4.26, 8.01, 30.57], [-3.13, 3.3, 29.24], [-1.52, 6.15, 28.08], [-7.2, 6.08, 29.22], [-5.04, 8.99, 29.13], [-1.0, 3.87, 28.96], [-1.03, 8.02, 29.03], [-3.36, 9.83, 28.99], [-6.24, 7.61, 28.76], [1.47, 6.71, 29.06], [-3.52, 5.59, 28.95], [-0.22, 0.84, 27.71], [2.44, 4.14, 27.42], [0.35, 3.03, 27.24], [1.94, 5.95, 27.5], [0.23, 5.31, 27.07], [-2.21, 4.15, 26.3]], "largest_force_eV_per_A": 0.054}, "notes_on_the_results": {"warnings": ["BaTiO₃'s bare levels, and so the dipole, are those of its partly filled plane, and may be far from a real surface's. So may the line-up, where the crystals hardly bond.", "In the slab of Y₂Ti₂O₇, the elements' potentials have shifted from the bulk's by amounts that differ by 0.33 eV, and their mean places its edges.", "Y₂Ti₂O₇'s bare levels, and so the dipole, are those of its partly filled plane, and may be far from a real surface's. So may the line-up, where the crystals hardly bond.", "The joined cell has rearranged, moving an atom of O in Y₂Ti₂O₇ by 1.9 Å, and another search could end elsewhere.", "The crystals have begun to react or mix, and the values include that. These atoms have lost at least half of their shortest bonds to their own crystal, and are bonded to the other: 1 O of Y₂Ti₂O₇ (from Ti to Ti)."]}, "run_times": ["structure search with the learned potential PET-MAD and D3 (237 atoms): 753 s on 16 vCPUs (Intel Xeon).", "r²SCAN+rVV10 potentials and edges of a bulk crystal in our DFT code, 2 runs (5 to 22 atoms): 7 to 8 s each on 16 vCPUs (AMD EPYC, Intel Xeon).", "HSE06 band edges of a bulk crystal in our DFT code (5 atoms): 14 s on 16 vCPUs (Intel Xeon).", "HSE06 band edges of a bulk crystal in our DFT code (22 atoms): 8 s on 60 vCPUs (AMD EPYC).", "r²SCAN+rVV10 relaxation of a slab in our DFT code, 3 runs (105 to 237 atoms): 72 to 476 s each on 16 vCPUs (AMD EPYC).", "r²SCAN+rVV10 single point of a slab in our DFT code, 3 runs (105 to 237 atoms): 49 to 474 s each on 16 vCPUs (AMD EPYC, Intel Xeon)."]}